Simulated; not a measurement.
{"reaction": "Ru(C2H5)Cp(CO)2 + Si2H6 → RuHCp(CO)2 + CH3CH2SiH2SiH3", "what": "Exchange of ligands in the gas: C2H5 on Ru changes places with H on the Si of Si2H6.", "abbreviations": {"Cp": "cyclopentadienyl, C5H5"}, "about": "One reaction of two uncharged molecules in the gas. The first is a precursor for atomic layer or chemical vapour deposition, a fragment of one or the product of its earlier exchanges, and the other a co-reactant, etchant, by-product or radical that it may meet. Such reactions run where doses overlap, and are only analogues of those on a surface. The reaction was listed by rule, so the same pair may react faster in another way, and its molecules may never have been made. Each is taken as a monomer, though some, such as BH3 and many of Al's, dimerise. Formulas show which atoms are joined, and no multiple bonds.", "method": {"program": "PySCF 2.15.1, in Gaussian basis sets with density fitting. Elements beyond Kr have scalar-relativistic core potentials, and lighter ones no relativity.", "search": "The learned potential OrbMol-v2 searched each molecule's shapes, conformers and spins. It sought the path from random guesses with the bonds half made, and by drawing the free molecules together, and followed each saddle down on both sides. Isomers of one complex are taken to interconvert freely.", "structures": "The lowest few forms of each molecule and the lowest path's saddles were relaxed in ωB97X-D3(BJ), in def2-TZVP with def2-SVP on C and H. So were that path's intermediates, and the reactants' complex and the deepest one where the potential binds them by over 34 kJ/mol, in one whole spin. That functional also gave the harmonic vibrations (by finite differences), the dipoles, the Mayer bond orders and the Hirshfeld charges, whose free atoms are spherical, spin-restricted Hartree–Fock ones.", "energies": "Single points on those structures in def2-TZVPD, with no counterpoise correction. ωB97M-V is the main method, and each molecule has the spin that is lowest in it. Open shells are unrestricted, and so is a singlet saddle, pair's complex or molecule with a partly filled d shell, where ωB97X-D3(BJ) finds that lower. Those states were tested for stability only in that functional, from which the others start. The d⁰ molecules of Cr, Ru and Os were tested too, unless a doubt says otherwise, but are taken as open shells only where all four functionals prefer that by 8 kJ/mol or more, since exact exchange favours it. Other singlet molecules are restricted and untested. r²SCAN has no exact exchange, and usually puts barriers too low. Spin–orbit coupling is left out, but for the levels of free O, OH and halogen atoms, which are from separate first-order PBE0 runs in our DFT code.", "thermal_terms": "Ideal gases at 1 bar, of rigid rotors with unscaled harmonic vibrations, each in one conformer. The entropy of modes under about 100 cm⁻¹ is damped by Grimme's formula. All the methods share these terms.", "rates": "Transition-state theory from the free reactants over each saddle, with Eckart's tunnelling. That is in series with their meeting, as hard spheres 5 Å across, and with the products' parting, by detailed balance with such a meeting (or for a single product, with its falling apart at kT/h). They're forward rates, in the limit of high pressure, with any complex in a steady state. An error of 10 kJ/mol changes one eightfold at 300 °C. The shared entropies' error can be tenfold too, and isn't in the spread.", "starts": "The second search also started from like pairs' saddles."}, "known_errors": ["Against measurements on small molecules, ωB97M-V missed three of our five marks. Its reaction enthalpies are off by 7 kJ/mol on average (8%) in 27 cases with no transition metal, which passed, and by 20 (24%) in 14 with one, which missed. Its 16 rates of abstraction are off threefold on average, which passed. Its 12 other rates are off twentyfold, and their changes between like cases by 106%, which missed. The worst are its only two of transition metals: Ti(NMe2)4 with NH3 is ten million times too slow, for no known reason, and Fe(CO)4 with H2, which changes spin, 20,000 times too fast. Its 20 activation energies are off by 7 kJ/mol (42%), which missed. In that order CCSD(T), which lacks that Ti case, is off by 6%, 16%, elevenfold, eightfold and 21%. Four more cases have no calculated rate. Nearly all the rates are of silanes and germanes, and none is of Mo, W, Ru, Rh or Ir, nor of an exchange between centres, a silylation, an addition to an oxo or a transfer of O.", "In 47 random cases with a rate, most of them small, a separate search from other random starts gave one over ten times higher in 1 (2%), by 300,000 times, and over ten times lower in 2.", "DFT refines only the potential's lowest saddle for a stage, unless that fails. "], "molecules": {"Ru(C2H5)Cp(CO)2": {"spin": "singlet", "reacting_bonds": ["Ru–C 2.13 Å, order 0.91"], "charges_e": ["Ru +0.33"], "dipole_D": 2.94, "symmetry_number": 1}, "Si2H6": {"spin": "singlet", "reacting_bonds": ["Si–H 1.49 Å, order 0.95"], "charges_e": ["Si +0.20"], "dipole_D": 0.0, "symmetry_number": 6}, "RuHCp(CO)2": {"spin": "singlet", "reacting_bonds": ["Ru–H 1.58 Å, order 0.82"], "charges_e": ["Ru +0.26"], "dipole_D": 3.16, "symmetry_number": 1}, "CH3CH2SiH2SiH3": {"spin": "singlet", "reacting_bonds": ["Si–C 1.88 Å, order 1.07"], "charges_e": ["Si +0.23"], "dipole_D": 1.01, "symmetry_number": 1}}, "reaction_enthalpy_at_298_K_kJ_mol": {"ωB97M-V": -63.2, "PW6B95-D3(BJ)": -59.5, "PBE0-D3(BJ)": -63.9, "r²SCAN-D4": -59.1, "range": "4.8 kJ/mol, 8% of their mean size", "signs": "agree"}, "of_which_zero_point_kJ_mol": 1.2, "reaction_entropy_at_298_K_J_mol_K": 25.5, "ωB97M-V_reaction_free_energy_at_1_bar_kJ_mol": {"100 °C": -72.6, "200 °C": -74.9, "300 °C": -77.1, "400 °C": -79.3}, "paths": [{"whole_spin": "singlet", "tries": 202, "path": "The lowest that one search found. A lower one may exist.", "another_search": "Those tries were in two searches, and the other's path is 0.7 powers of ten slower at 300 °C in ωB97M-V.", "stages": [{"saddle_between": "the reactants' complex and the products' complex, by descents in DFT", "imaginary_mode_cm-1": "166i", "enthalpy_over_the_free_reactants_at_298_K_kJ_mol": {"ωB97M-V": 164.4, "PW6B95-D3(BJ)": 153.6, "PBE0-D3(BJ)": 147.9, "r²SCAN-D4": 148.9, "range": "16.5 kJ/mol, 11% of their mean size", "signs": "agree"}, "of_which_zero_point_kJ_mol": 4.0, "entropy_at_298_K_J_mol_K": -177.4, "parting": ["Ru–C 2.31 Å, order 0.42", "Si–H 2.05 Å, order 0.17"], "forming": ["Ru–H 1.57 Å, order 0.74", "Si–C 2.20 Å, order 0.55"], "other_bonds_between_the_two": ["Ru–Si 2.44 Å, order 0.55"], "charge_on_the_first_reactants_atoms_e": 0.11, "structure_Å": "Ru 0.00 0.00 0.00; C -0.83 2.10 -0.45; H -1.77 2.35 0.07; H -0.04 2.29 0.29; C -0.57 3.07 -1.61; H -0.44 4.10 -1.22; H 0.35 2.81 -2.16; H -1.39 3.11 -2.34; C -0.79 -1.70 2.89; H -0.49 -2.62 3.39; C -0.19 -0.42 3.07; H 0.61 -0.18 3.78; C -0.80 0.50 2.21; H -0.70 1.59 2.28; C -1.76 -0.22 1.40; H -2.66 0.23 0.97; C -1.73 -1.59 1.88; H -2.34 -2.40 1.48; C 1.63 0.62 -0.69; O 2.62 1.02 -1.10; C 0.71 -1.73 0.41; O 1.17 -2.76 0.54; Si -2.68 -1.65 -1.70; H -3.61 -1.83 -0.55; H -3.48 -1.81 -2.95; H -1.67 -2.74 -1.66; Si -1.73 0.49 -1.65; H 0.00 -0.58 -1.46; H -2.97 1.32 -1.54; H -1.17 0.77 -2.99"}]}], "rates": {"°C": [100, 200, 300, 400], "log10_rate_constant_cm3_per_molecule_and_s": {"ωB97M-V": [-38.7, -33.7, -30.4, -28.1], "PW6B95-D3(BJ)": [-37.2, -32.5, -29.4, -27.2], "PBE0-D3(BJ)": [-36.4, -31.9, -28.9, -26.8], "r²SCAN-D4": [-36.6, -32.0, -29.0, -26.9], "range": [2.3, 1.8, 1.5, 1.3]}, "ωB97M-V_log10_chance_per_collision": [-29.2, -24.3, -21.0, -18.7], "ωB97M-V_limited_at_300_°C_by": "a saddle", "ωB97M-V_tunnelling_factor_at_the_highest_saddle": [1.0, 1.0, 1.0, 1.0]}, "doubts": ["Some of these results are doubtful; see the notes after them."], "notes_on_the_results": {"doubts": ["On the potential the singlet saddle's descent towards the reactants stops in a strained form, about 151 kJ/mol over them. The way between the two wasn't sought, so the barrier may be higher."]}, "run_times": ["search over shapes, conformers and spins, with the learned potential OrbMol-v2, 4 runs (8 to 22 atoms): 16 to 219 s each on 4 vCPUs (AMD EPYC, Intel Xeon).", "ωB97X-D3(BJ) relaxations and vibrations, and single points in four functionals, in PySCF, 3 runs (14 to 22 atoms): 175 to 4,046 s each on 8 vCPUs (AMD EPYC).", "ωB97X-D3(BJ) relaxations and vibrations, and single points in four functionals, in PySCF (8 atoms): 60 s on 4 vCPUs (AMD EPYC).", "search for a reaction's path, with the learned potential OrbMol-v2, 2 runs (30 atoms): 1,174 to 1,327 s each on 16 vCPUs (Intel Xeon).", "ωB97X-D3(BJ) saddle search and vibrations, and single points in four functionals, in PySCF, 2 runs (30 atoms): 5,843 to 10,063 s each on 16 vCPUs (Intel Xeon)."]}